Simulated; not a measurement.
{"series": "Pairs of Li on a site of Be with a defect on a site of Be in wurtzite BeO, at the charge -2", "what_changes": "the partner", "about": "These values are gathered from the members' own records, and the series may have further members that aren't given here. A pair of members is compared in the methods that have both. The methods disagree on it if two put it in opposite orders, each by more than any stated margin, and it's otherwise too close to tell if one is within that margin. Signs are counted likewise. A percentage is null where the mean size is within the margin. Agreement between methods doesn't show that they're right.", "quantities": [{"quantity": "the relaxation volume with the Fermi level tied to the valence band's edge, in Å³", "methods_and_checks": ["Plane-wave PAW DFT, from supercells' stresses, with each method on its own lattice. Against measurements, and as a share of their mean size, HSE06 missed the volumes of 12 dopants in Si, Ge, GaAs and diamond by 20% on average, the pressure shifts of 16 levels in Si, Ge, GaAs and InP by 19%, and the traceless dipoles of 6 defects in Si and diamond by 26%, with every clear sign right. Most of those levels' shifts are largely the band's own. No other host was checked, and so no oxide or nitride."], "members": [{"member": "B on a site of Be", "note": "In the search this pair lay above its separated parts at every Fermi level, so it isn't bound, and would last only while they can't move.", "HSE06": 11.4, "DD-r²SCAN": 11.0, "r²SCAN": 11.2, "HSEsol": 10.7}, {"member": "a vacancy of Be", "note": "In the search this pair lay above its separated parts at every Fermi level, so it isn't bound, and would last only while they can't move.", "HSE06": 9.3, "DD-r²SCAN": 9.0, "r²SCAN": 8.8}], "agreement": {"margin": 0.7, "all methods": {"on_each_member's_sign": {"agree": 2, "disagree": 0}, "on_each_pair's_order": {"agree": 1, "disagree": 0}}, "DD-r²SCAN against HSE06": {"on_each_member's_sign": {"agree": 2, "disagree": 0}, "on_each_pair's_order": {"agree": 1, "disagree": 0}, "mean_difference": -0.35, "mean_absolute_difference_as_percent_of_the_mean_size": 3.4, "mean_absolute_difference_in_changes_between_members_as_percent_of_their_mean_size": 4.8}, "r²SCAN against HSE06": {"on_each_member's_sign": {"agree": 2, "disagree": 0}, "on_each_pair's_order": {"agree": 1, "disagree": 0}, "mean_difference": -0.35, "mean_absolute_difference_as_percent_of_the_mean_size": 3.4, "mean_absolute_difference_in_changes_between_members_as_percent_of_their_mean_size": 14.3}}}]}